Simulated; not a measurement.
{"property": "local vibrational modes of a defect", "host": "wurtzite GaN", "formula": "GaN", "defect": "an interstitial Li", "symbol": "Li_i", "charge": "+1", "space_group_of_the_host": "P6_3mc", "series": ["Local modes of an interstitial atom in wurtzite GaN", "Local modes of Li_i in wurtzite GaN, by charge", "Local modes of Li_i(+1) across hosts"], "method": "Every value is calculated by DFT, and not measured, in the plane-wave PAW program VASP 6.6.1, and is in the meta-GGA r²SCAN unless it's under another method's name. The cell has 72 sites, on the lattice of r²SCAN in our DFT code, with one mean-value k-point, a cutoff of 500 eV and the PAW files Ga_d_GW, Li_sv_GW and N_GW_new. Its charge has a uniform background, and its forces no correction for that. Each run began with a rough one in PBEsol, from neutral atoms, whose mismatch in charge can set off a BRMIX warning there. The form and spin that it starts from were the lowest at this charge in HSE06, in a search of many sites, shapes and spins in our DFT code, on an earlier build, in which this charge is stable for some Fermi levels. That leaves out states whose carrier spreads into the host's bands. Such a search misses a lower form in about 4% of cases. r²SCAN relaxed that start, and moved the light atom (Li#1) by ±0.02 Å along three axes. The other force constants began as the perfect supercell's in r²SCAN, with guessed springs for new bonds. Those that a local mode needs were then calculated, by further moves along it, until at least 95% of it lay along calculated moves. That analysis is by our own code. To compare methods, the screened hybrid HSE06 and the GGAs PBEsol and RPBE were each set to relax the defect in that cell, and to move it there along the highest of those modes, up to three (only the highest of a degenerate set), allowing for a small change in their shape. All keep that one lattice. Each method's own would change its values. There is no dispersion term, spin–orbit coupling, temperature or zero-point expansion of the lattice.", "lab_check": "For modes of heavier atoms, r²SCAN passed a check against 45 measured lines in semiconductors, with none in an oxide. It found no mode for one. Its harmonic values of the rest were 2.0% off on average and 9% at worst, and its changes between defects in one host were 8% off, with the right sign in 269 of the 270 that were over 3%. HSE06 was about 2% off, and PBEsol and RPBE 3 to 4% too low. Over both H and heavier atoms, 45 isotope shifts were 4.6% off. Most of the measured lines were read in abstracts, reviews and tables, and no mode in a gap of the host's bands was among them.", "known_error": "In 95 defects in oxides, nitrides and other crystals with wide gaps, a cell of about twice this size changed local modes by 0.5% on average and 2.6% at most, but for one that relaxed otherwise. A 2×2×2 k-mesh changed those of about 120 defects by 0.2% on average and 3% at most. Harder PAW files at 950 eV changed 115 defects' modes by 0.5% on average and 7% at most. Moving every atom changed three defects' by at most 0.2%. A mode near a band's edge can count as local in one cell and not in another, and one can be missed if it's weakly localised, above all in a gap, or if it lies mostly on a displaced neighbour. Under 1,000 cm⁻¹ HSE06's values, which come from its forces, are now and then rough. ", "definitions": "A local mode here lies outside the perfect crystal's phonon bands (over 1% above their top, or in a gap and 2.5% clear of them), and has at least 30% of its kinetic energy on the light atoms and their neighbours. The defect's other atoms may have modes of their own, which are given apart, and only where they were calculated and lie over 2% above the bands. The point group is that of the atoms within about 3 Å of the defect, to 0.05 Å. Modes that it makes degenerate are given as one, at their mean, since the cell's shape and its k-points can split them, and can lower the point group too. Wavenumbers are harmonic unless they're called anharmonic, and are for each element's commonest isotope. Whether a mode shows in infrared absorption or Raman scattering isn't calculated. A light atom's force constants and own wavenumbers are with every other atom held, along its three principal axes, and aren't lines of a spectrum. Its quartiles are those of the wavenumbers among which its kinetic energy along that axis is shared once all atoms move. Inside the host's bands these are rough, since they rest mostly on the perfect crystal's force constants, and are no sharp lines. A small v is a vacancy.", "structure_in_r²SCAN": {"shape": "One Li lies between the sites, with 3 N at 1.95 Å and 6 Ga at 2.31 to 2.40 Å.", "point_group": "C3v", "atoms_Å": {"Li#1": "0.000 0.000 0.000", "N#2": "0.002 -1.801 0.735", "N#3": "-1.559 0.905 0.738", "N#4": "1.564 0.902 0.734", "Ga#5": "-1.670 0.970 -1.269", "Ga#6": "0.006 -1.935 -1.271", "Ga#7": "1.683 0.968 -1.271", "Ga#8": "1.655 -0.955 1.449", "Ga#9": "-1.654 -0.954 1.452", "Ga#10": "0.002 1.914 1.450", "N#11": "0.006 1.820 -1.819", "N#12": "-1.572 -0.910 -1.817", "N#13": "1.584 -0.911 -1.821"}, "largest_force_left_eV/Å": 0.007}, "electrons_in_r²SCAN": {"net_spin_μB": 0, "least_gap_within_one_spin_at_the_k_point_eV": 3.58, "energies_of_other_net_spins_above_it_unrelaxed_eV": {"2 μB": 3.53}}, "top_of_the_host's_phonon_bands_in_r²SCAN": "742 cm⁻¹, from the force constants of a perfect cell of 156 sites. Those lack the long-range field of the longest longitudinal optical waves, which may lie higher, or in a gap. Without that field a gap among the optical bands can also close, and a mode in it then isn't listed.", "local_modes": [{"r²SCAN_wavenumber_cm⁻¹": 519, "degeneracy": 2, "split_in_this_cell_into_cm⁻¹": [520, 517], "lies": "in the gap between the host's phonon bands, from 342 to 538 cm⁻¹", "shares_of_its_kinetic_energy": {"Li#1": 0.37, "N#3": 0.11, "N#2": 0.1, "N#4": 0.1, "N#12": 0.05, "N#11": 0.04, "N#13": 0.03}, "isotopes_in_r²SCAN": [{"change": "⁶Li in place of ⁷Li at Li#1", "no_value": "It then mixes with other modes, or no longer counts as local."}], "by_method_cm⁻¹": {"r²SCAN": 520, "HSE06": 516, "PBEsol": 506, "RPBE": 514}, "methods'_range_as_%_of_their_mean": 2.8}, {"r²SCAN_wavenumber_cm⁻¹": 490, "degeneracy": 1, "lies": "in the gap between the host's phonon bands, from 342 to 538 cm⁻¹", "shares_of_its_kinetic_energy": {"Li#1": 0.78, "Ga#6": 0.03, "Ga#7": 0.03, "Ga#5": 0.02}, "moves_for_a_longest_of_1": {"Li#1": "0.03 -0.02 -1.00", "N#3": "0.05 -0.03 -0.02", "Ga#5": "0.05 -0.03 0.00", "Ga#6": "0.00 0.06 0.00", "Ga#7": "-0.05 -0.03 0.00", "N#11": "0.00 -0.05 0.03", "N#12": "0.04 0.03 0.03", "N#13": "-0.05 0.03 0.04"}, "changes_of_bonds_with_those_moves": {"Li#1–N#2": 0.32, "Li#1–N#3": 0.35, "Li#1–N#4": 0.33, "Li#1–Ga#5": -0.57, "Li#1–Ga#6": -0.61, "Li#1–Ga#7": -0.61, "Li#1–Ga#8": 0.62, "Li#1–Ga#9": 0.66, "Li#1–Ga#10": 0.67}, "direction_of_Li#1's_move": "2° from the c axis", "isotopes_in_r²SCAN": [{"change": "⁶Li in place of ⁷Li at Li#1", "wavenumber_cm⁻¹": 520, "shift_cm⁻¹": 30.1}], "by_method_cm⁻¹": {"r²SCAN": 490, "HSE06": 489, "PBEsol": 481, "RPBE": 487}, "methods'_range_as_%_of_their_mean": 1.9}], "light_atoms_in_r²SCAN": [{"atom": "Li#1", "neighbours_Å": {"N#2": 1.945, "N#3": 1.948, "N#4": 1.949, "Ga#5": 2.311, "Ga#6": 2.316, "Ga#7": 2.32, "Ga#8": 2.398, "Ga#9": 2.399, "Ga#10": 2.402}, "principal_axes": [{"axis": "-0.73 0.68 -0.02", "force_constant_eV/Å²": 8.93, "own_wavenumber_cm⁻¹": 588, "quartiles_cm⁻¹": [520, 590, 660]}, {"axis": "0.68 0.73 -0.01", "force_constant_eV/Å²": 8.75, "own_wavenumber_cm⁻¹": 582, "quartiles_cm⁻¹": [520, 580, 660]}, {"axis": "-0.01 0.02 1.00", "force_constant_eV/Å²": 5.72, "own_wavenumber_cm⁻¹": 471, "quartiles_cm⁻¹": [490, 490, 490]}]}], "bonds_by_method_Å": {"mean from Li#1 to N#2, N#3 and N#4": {"r²SCAN": 1.947, "HSE06": 1.946, "PBEsol": 1.95, "RPBE": 1.958}}, "host_crystal": {"primitive_cell_Å": ["3.1839 0.0000 0.0000", "-1.5920 2.7574 0.0000", "0.0000 0.0000 5.1846"], "supercell_matrices": {"72 sites": [[-2, 1, 1], [2, -1, 1], [3, 3, 1]]}}, "run_times": ["r²SCAN relaxation, force constants and local modes, in VASP, in the small cell (73 atoms): 3,159 s on 16 vCPUs (Intel Xeon).", "HSE06 relaxation and displacements, in VASP, in the small cell (73 atoms): 1,831 s on 32 vCPUs (Intel Xeon).", "PBEsol relaxation and displacements, in VASP, in the small cell (73 atoms): 408 s on 16 vCPUs (AMD EPYC).", "RPBE relaxation and displacements, in VASP, in the small cell (73 atoms): 372 s on 16 vCPUs (AMD EPYC).", "r²SCAN single point at another spin, in VASP, in the small cell (73 atoms): 291 s on 16 vCPUs (AMD EPYC)."]}